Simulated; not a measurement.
{"material": "C222₁ BaNb₂O₆(010) on Cc Cu₂SiSe₃(010)", "family": "junctions of semiconductors and insulators", "design": {"substrate": "Cu2SiSe3", "film": "BaNb2O6", "fit": 1}, "method": "One abrupt interface between two stoichiometric slabs in vacuum, at 0 K, with the film strained to the substrate. Indices are on the axes of each space group's standard setting. Each crystal was relaxed beforehand in r²SCAN+rVV10 in VASP. The learned potential PET-MAD ranked its faces and endings, and with D3 chose the arrangement, and but for magnetic metals and some other magnets set the film's thinning and inner displacements and each slab's far face, which DFT holds as they are. r²SCAN+rVV10 in our DFT code (PAW, 480 eV, dipole correction) relaxed up to 6 Å on each side of the interface, and the same atoms of each slab alone, for up to three pairs of endings. The values are those of the pair with the highest work of separation less the cost of its two cuts, which is the potential's less what the bare slabs gain in DFT. Band edges are those of the unstrained bulk crystals in HSE06, plus any spin–orbit shift from r²SCAN in VASP, lined up by the atoms' potentials in each slab's middle, and followed to the interface along any field there.", "check_against_measurements": {"summary": "The valence offsets were compared with published measurements on 103 pairs, whatever face was measured, and the conduction offsets on 40, many of them derived from measured gaps. They were 0.91 and 0.93 eV off (root mean square). Half of the valence offsets were within 0.38 eV, but 19 missed by over 1 eV, and the worst by 3.9 eV. Sorted afterwards, those with a face that is said to be made neutral by a partly filled plane, or with a warning of a field, did no better than predicting no change, and those with a gap of over 6 eV were about 1.2 eV off. The work and the dipole are unchecked. About a fifth of the library was added after this comparison: most of its magnets, ordered alloys and semimetals, every crystal of over 24 atoms, and those with Pr, Nd or a noble gas.", "properties": {"valence offset": {"bar": "missed, with a mean error in a change of 0.92 eV, against a bar of 0.35 and 1.76 for predicting no change", "least_change_taken_as_resolved": "0.95 eV"}, "conduction offset": {"bar": "missed, with a mean error in a change of 0.70 eV, against a bar of 0.35 and 1.42 for predicting no change", "least_change_taken_as_resolved": "0.95 eV"}}}, "known_limit": "Our DFT code often warns that a k-mesh, which is shifted off Γ, lacks the crystal's symmetry. For 107 bulk crystals with that warning, the HSE06 gaps were within 0.1 eV of VASP's. Its effect on the slabs is untested.", "warnings": ["Only those faces of BaNb₂O₆ that have small cells were tried, so it may have one of lower energy.", "Nothing tests how far the two crystals would react in time, or whether this interface could be grown. Other faces, endings or oxygen contents can give very different values."], "caution": "Some of these results are doubtful; see the notes after them.", "substrate": {"formula": "Cu2SiSe3", "space_group": "Cc", "lattice_lengths_A": [6.653, 11.686, 6.659], "face": "(010)", "cells_in_the_ending": 1, "outer_planes_before_relaxing": "CuSiSe₂, Cu₂Se₂ at 2.0 Å", "on_the_relaxed_bare_face": "each element's outermost atom lies at a depth of 0.0 Å for Se, 1.0 Å for Cu and 1.0 Å for Si", "hse06_gap_eV": 1.41, "r2scan_rvv10_gap_without_spin_orbit_coupling_eV": 0.71, "spin_orbit_coupling_included": true, "bare_ionisation_energy_eV": 5.56, "bare_electron_affinity_eV": 4.15}, "film": {"formula": "BaNb2O6", "space_group": "C222_1", "lattice_lengths_A": [7.748, 12.237, 10.291], "face": "(010)", "cells_in_the_ending": 1, "outer_planes_before_relaxing": "O₂, BaO₂ at 0.9 Å, BaNb₄O₂ at 1.6 Å, O₂ at 2.0 Å (the cut goes through a plane of O₄, and leaves it partly filled, with O₂)", "on_the_relaxed_bare_face": "each element's outermost atom lies at a depth of 0.0 Å for O, 1.4 Å for Ba and 1.5 Å for Nb", "note": "The lattice lengths are the unstrained crystal's, and the bare levels the strained film's.", "hse06_gap_eV": 4.34, "r2scan_rvv10_gap_without_spin_orbit_coupling_eV": 3.36, "spin_orbit_coupling_included": true, "bare_ionisation_energy_eV": 7.97, "bare_electron_affinity_eV": 3.62}, "fit": "1 cell of BaNb₂O₆(010) on 2 of Cu₂SiSe₃(010), with [100] along [101], in 84.1 Å² and 204 atoms; the film is strained by +5.0% and +0.4% in the plane and −2.0% along its normal", "values": {"valence_offset_eV": -3.6, "conduction_offset_eV": -0.67, "work_of_separation_J_per_m2": 1.02, "shortest_distance_across_A": 1.65, "interface_dipole_eV": -1.2, "alignment": "staggered (type II), with the lower conduction edge in BaNb₂O₆ and the higher valence edge in Cu₂SiSe₃"}, "standard_errors": {"valence_offset_eV": 0.2, "conduction_offset_eV": 0.2, "interface_dipole_eV": 0.2}, "definitions": {"valence_offset_eV": "The film's valence edge less the substrate's.", "conduction_offset_eV": "The film's conduction edge less the substrate's.", "work_of_separation_J_per_m2": "The energy to part the interface into two relaxed slabs, with the film still strained.", "shortest_distance_across_A": "The shortest distance between an atom of the substrate and one of the film.", "interface_dipole_eV": "How far joining raises the film's levels against the substrate's, from where a common vacuum level puts them.", "standard_errors": "Rough allowances for tied endings, a field in a slab, charge in r²SCAN's bands or a semimetal's gap on the k-mesh. They aren't statistical, and leave out the method's own error."}, "search": ["the learned potential PET-MAD, with D3's dispersion, relaxed 32 placings, and has a work of separation of 1.20 J/m² for this one", "Cu₂SiSe₃ ends, before relaxing and in one cell of its face, in CuSiSe₂, Cu₂Se₂ at 2.0 Å", "BaNb₂O₆ ends, before relaxing and in one cell of its face, in O₂, BaO₂ at 0.9 Å, BaNb₄O₂ at 1.6 Å, O₂ at 2.0 Å (the cut goes through a plane of O₄, and leaves it partly filled, with O₂)", "BaNb₂O₆ is chiral, and the search may have laid it in either hand"], "other_endings": [], "bonding": "shortest distance across 1.65 Å (O–Si, the film's atom first); contacts within 1.17 times their covalent radii and 0.7 Å of both atoms' shortest: O–Si 2.4 per nm² at 1.65–1.68 Å, Ba–Se 2.4 per nm² at 3.11–3.26 Å", "structure": {"cell_A": [[-4.545, 6.317, 0.0], [-8.761, -6.317, 0.0], [0.0, 0.0, 56.0]], "symbols": "Se Se Si Cu Se Cu Cu Se Cu Si Se Se Se Se Si Cu Se Cu Cu Se Cu Si Se Se Se Se Si Cu Se Cu Cu Se Cu Si Se Se Se Se Si Cu Se Cu Cu Se Cu Si Se Se Se Se Si Cu Se Cu Cu Se Cu Si Se Se Se Se Si Cu Se Cu Cu Se Cu Si Se Se Se Se Si Cu Se Cu Cu Se Cu Si Se Se Se Se Si Cu Se Cu Cu Se Cu Si Se Se O O Ba O O O O Ba Nb Nb Nb Nb O O O O O O O O O O O O Nb Nb Nb Nb Ba O O O O Ba O O O O Ba O O O O Ba Nb Nb Nb Nb O O O O O O O O O O O O Nb Nb Nb Nb Ba O O O O Ba O O O O Ba O O O O Ba Nb Nb Nb Nb O O O O O O O O O O O O Nb Nb Nb Nb Ba O O O O Ba O O", "substrate_atoms": 96, "positions_from_the_learned_potential_A": [[-10.94, -0.91, 7.19], [-8.69, -3.88, 7.35], [-10.57, -2.92, 8.05], [-12.74, 0.26, 8.2], [-3.25, 2.3, 9.35], [-10.05, -0.16, 9.29], [-5.55, 3.07, 9.44], [-7.69, -0.82, 9.57], [-2.29, 3.16, 11.35], [-4.44, 6.16, 11.38], [-11.03, -0.76, 11.41], [-8.75, -4.07, 11.46], [-7.71, -0.91, 13.31], [-3.3, 2.39, 13.38], [-5.47, 3.01, 13.38], [-9.98, -0.0, 13.4], [-8.72, -3.96, 15.22], [-13.25, -0.02, 15.25], [-10.98, -3.18, 15.37], [-10.99, -0.8, 15.4], [-5.6, 3.16, 17.21], [-9.85, -0.15, 17.24], [-7.68, -0.77, 17.24], [-3.33, 2.25, 17.31], [-11.03, -0.91, 19.15], [-8.74, -3.93, 19.22], [-10.91, -3.31, 19.22], [-4.54, 6.31, 19.24], [-3.29, 2.36, 21.06], [-9.92, -0.02, 21.09], [-5.54, 3.14, 21.21], [-7.67, -0.8, 21.24], [-2.27, 3.16, 23.06], [-13.18, -0.15, 23.08], [-11.01, -0.77, 23.08], [-8.76, -4.07, 23.15], [-7.7, -0.9, 24.98], [-3.33, 2.38, 25.04], [-5.49, 3.02, 25.07], [-9.97, 0.02, 25.08], [-8.8, -3.98, 26.87], [-13.24, -0.07, 27.0], [-2.39, 3.11, 27.14], [-10.97, -0.83, 27.04], [-5.07, 3.37, 28.35], [-9.87, -0.12, 28.88], [-7.66, -0.73, 28.82], [-3.18, 2.26, 29.18], [-4.29, -0.91, 7.19], [-6.58, 2.44, 7.35], [-8.46, 3.4, 8.05], [-6.09, 0.26, 8.2], [-9.91, 2.3, 9.35], [-3.4, -0.16, 9.29], [-7.66, -3.24, 9.44], [-5.58, 5.5, 9.57], [-4.4, -3.16, 11.35], [-6.55, -0.16, 11.38], [-4.37, -0.76, 11.41], [-6.65, 2.24, 11.46], [-5.6, 5.4, 13.31], [-9.96, 2.39, 13.38], [-7.58, -3.31, 13.38], [-3.33, -0.0, 13.4], [-6.61, 2.36, 15.22], [-6.6, -0.02, 15.25], [-8.87, 3.14, 15.37], [-4.34, -0.8, 15.4], [-7.71, -3.16, 17.21], [-3.2, -0.15, 17.24], [-5.58, 5.54, 17.24], [-9.98, 2.25, 17.31], [-4.38, -0.91, 19.15], [-6.63, 2.39, 19.22], [-8.8, 3.01, 19.22], [-6.65, -0.0, 19.24], [-9.94, 2.36, 21.06], [-3.27, -0.02, 21.09], [-7.65, -3.18, 21.21], [-5.56, 5.52, 21.24], [-8.93, 3.16, 23.06], [-6.53, -0.15, 23.08], [-4.36, -0.77, 23.08], [-6.65, 2.25, 23.15], [-5.6, 5.42, 24.99], [-9.97, 2.4, 25.07], [-7.6, -3.32, 25.09], [-3.36, -0.0, 25.11], [-6.66, 2.39, 26.88], [-6.48, 0.01, 26.86], [-4.45, -3.19, 27.15], [-4.28, -0.83, 27.12], [-7.24, -3.02, 28.36], [-3.14, -0.01, 28.94], [-5.52, 5.6, 29.0], [-9.89, 2.17, 29.16], [-10.72, -0.88, 48.81], [-3.35, -0.77, 48.79], [-4.94, 5.5, 47.39], [-8.17, 0.56, 47.46], [-5.92, -2.2, 47.46], [-8.81, -2.25, 47.3], [-5.27, 0.62, 47.31], [-2.66, 2.34, 46.8], [-6.78, 1.65, 46.81], [-7.3, -3.3, 46.82], [-9.93, -0.41, 47.32], [-4.15, -1.24, 47.32], [-7.71, 3.34, 47.17], [-10.93, 1.33, 47.19], [-5.2, 3.15, 46.18], [-8.89, -4.8, 46.18], [-11.41, -1.36, 46.26], [-2.67, -0.28, 46.25], [-6.92, 1.46, 44.98], [-7.16, -3.11, 44.99], [-9.39, -0.24, 45.03], [-4.69, -1.39, 45.03], [-10.21, -3.1, 44.5], [-3.87, 1.46, 44.5], [-5.16, 2.88, 44.26], [-8.93, -4.51, 44.27], [-10.9, -1.1, 44.34], [-3.18, -0.53, 44.34], [-9.31, 2.34, 43.96], [-6.72, 4.21, 44.03], [-11.9, 0.46, 44.03], [-3.93, 4.1, 43.56], [-1.39, 0.57, 43.56], [-7.05, -0.83, 43.54], [-8.33, -3.61, 42.61], [-5.74, 1.98, 42.6], [-10.08, -1.2, 42.6], [-4.0, -0.43, 42.59], [-2.66, 2.34, 41.66], [-5.75, -2.61, 41.62], [-8.33, 0.97, 41.62], [-11.12, 1.03, 41.19], [-7.49, 3.65, 41.19], [-4.93, 5.49, 41.04], [-4.29, -1.43, 40.94], [-9.79, -0.21, 40.94], [-7.46, -3.36, 40.9], [-6.61, 1.72, 40.89], [-5.89, 0.03, 40.68], [-8.18, -1.67, 40.68], [-2.92, 0.01, 40.21], [-11.16, -1.65, 40.21], [-9.13, -4.45, 40.19], [-4.95, 2.8, 40.19], [-4.5, -1.64, 39.01], [-9.58, 0.0, 39.02], [-7.04, -3.51, 38.99], [-7.03, 1.88, 38.99], [-12.53, -0.0, 38.51], [-6.09, 4.68, 38.51], [-2.93, -0.4, 38.31], [-11.15, -1.23, 38.31], [-8.84, -4.34, 38.26], [-5.24, 2.7, 38.25], [-7.04, -0.82, 38.16], [-4.45, 1.05, 38.01], [-9.63, -2.69, 38.01], [-1.67, 0.97, 37.57], [-3.65, 3.71, 37.57], [-9.31, 2.34, 37.54], [-10.6, -0.46, 36.61], [-3.47, -1.18, 36.61], [-7.81, -4.36, 36.6], [-6.27, 2.72, 36.6], [-4.91, 5.5, 35.73], [-8.05, 0.55, 35.58], [-6.04, -2.19, 35.62], [-8.82, -2.08, 35.19], [-5.28, 0.44, 35.14], [-2.66, 2.32, 35.33], [-6.67, 1.71, 34.99], [-7.44, -3.32, 35.01], [-9.86, -0.31, 34.86], [-4.24, -1.33, 34.89], [-8.14, 3.22, 34.72], [-10.53, 1.45, 34.68], [-5.04, 3.18, 34.28], [-9.01, -4.8, 34.27], [-11.31, -1.36, 34.1], [-2.72, -0.31, 34.15], [-6.78, 1.61, 33.04], [-7.34, -3.15, 33.05], [-9.33, -0.31, 32.89], [-4.69, -1.36, 32.91], [-9.84, -2.92, 31.99], [-4.2, 1.35, 32.24], [-5.16, 2.9, 32.47], [-8.78, -4.59, 32.46], [-10.88, -1.34, 32.05], [-3.03, -0.52, 32.12], [-9.35, 2.32, 32.39], [-6.7, 4.12, 31.95], [-11.93, 0.62, 31.98], [-3.86, 4.17, 31.89], [-1.5, 0.63, 31.93], [-6.94, -0.77, 31.87], [-10.44, -0.81, 30.25], [-3.83, -0.58, 30.34]], "relaxed_positions_A": [[-10.94, -0.91, 7.19], [-8.69, -3.88, 7.35], [-10.57, -2.92, 8.05], [-12.74, 0.26, 8.2], [-3.25, 2.3, 9.35], [-10.05, -0.16, 9.29], [-5.55, 3.07, 9.44], [-7.69, -0.82, 9.57], [-2.29, 3.16, 11.35], [-4.44, 6.16, 11.38], [-11.03, -0.76, 11.41], [-8.75, -4.07, 11.46], [-7.71, -0.91, 13.31], [-3.3, 2.39, 13.38], [-5.47, 3.01, 13.38], [-9.98, -0.0, 13.4], [-8.72, -3.96, 15.22], [-13.25, -0.02, 15.25], [-10.98, -3.18, 15.37], [-10.99, -0.8, 15.4], [-5.6, 3.16, 17.21], [-9.85, -0.15, 17.24], [-7.68, -0.77, 17.24], [-3.33, 2.25, 17.31], [-11.03, -0.91, 19.15], [-8.74, -3.93, 19.22], [-10.91, -3.31, 19.22], [-4.54, 6.31, 19.24], [-3.29, 2.36, 21.06], [-9.92, -0.02, 21.09], [-5.54, 3.14, 21.21], [-7.67, -0.8, 21.24], [-2.27, 3.16, 23.06], [-13.18, -0.15, 23.08], [-11.01, -0.77, 23.08], [-8.76, -4.07, 23.15], [-7.7, -0.9, 24.99], [-3.32, 2.38, 25.05], [-5.49, 3.02, 25.07], [-9.96, 0.02, 25.08], [-8.8, -3.96, 26.89], [-13.27, -0.04, 27.01], [-2.38, 3.11, 27.14], [-11.01, -0.83, 27.03], [-5.11, 3.39, 28.43], [-9.89, -0.11, 28.85], [-7.67, -0.7, 28.8], [-3.2, 2.28, 29.19], [-4.29, -0.91, 7.19], [-6.58, 2.44, 7.35], [-8.46, 3.4, 8.05], [-6.09, 0.26, 8.2], [-9.91, 2.3, 9.35], [-3.4, -0.16, 9.29], [-7.66, -3.24, 9.44], [-5.58, 5.5, 9.57], [-4.4, -3.16, 11.35], [-6.55, -0.16, 11.38], [-4.37, -0.76, 11.41], [-6.65, 2.24, 11.46], [-5.6, 5.4, 13.31], [-9.96, 2.39, 13.38], [-7.58, -3.31, 13.38], [-3.33, -0.0, 13.4], [-6.61, 2.36, 15.22], [-6.6, -0.02, 15.25], [-8.87, 3.14, 15.37], [-4.34, -0.8, 15.4], [-7.71, -3.16, 17.21], [-3.2, -0.15, 17.24], [-5.58, 5.54, 17.24], [-9.98, 2.25, 17.31], [-4.38, -0.91, 19.15], [-6.63, 2.39, 19.22], [-8.8, 3.01, 19.22], [-6.65, -0.0, 19.24], [-9.94, 2.36, 21.06], [-3.27, -0.02, 21.09], [-7.65, -3.18, 21.21], [-5.56, 5.52, 21.24], [-8.93, 3.16, 23.06], [-6.53, -0.15, 23.08], [-4.36, -0.77, 23.08], [-6.65, 2.25, 23.15], [-5.6, 5.42, 25.0], [-9.96, 2.4, 25.07], [-7.6, -3.32, 25.08], [-3.33, -0.0, 25.11], [-6.65, 2.4, 26.91], [-6.48, 0.04, 26.85], [-4.43, -3.2, 27.14], [-4.29, -0.83, 27.12], [-7.25, -3.0, 28.4], [-3.16, 0.01, 28.92], [-5.53, 5.63, 29.04], [-9.89, 2.19, 29.15], [-10.68, -0.89, 48.8], [-3.31, -0.78, 48.79], [-4.9, 5.49, 47.39], [-8.13, 0.55, 47.46], [-5.88, -2.21, 47.46], [-8.77, -2.26, 47.3], [-5.23, 0.61, 47.3], [-2.62, 2.33, 46.79], [-6.74, 1.64, 46.8], [-7.26, -3.31, 46.81], [-9.89, -0.42, 47.32], [-4.11, -1.25, 47.31], [-7.67, 3.33, 47.16], [-10.89, 1.32, 47.19], [-5.16, 3.15, 46.17], [-8.85, -4.81, 46.17], [-11.37, -1.36, 46.25], [-2.63, -0.29, 46.25], [-6.88, 1.45, 44.98], [-7.12, -3.12, 44.98], [-9.35, -0.25, 45.03], [-4.65, -1.4, 45.03], [-10.17, -3.11, 44.49], [-3.83, 1.45, 44.49], [-5.12, 2.87, 44.26], [-8.89, -4.52, 44.26], [-10.86, -1.11, 44.33], [-3.14, -0.54, 44.33], [-9.27, 2.33, 43.96], [-6.68, 4.2, 44.03], [-11.86, 0.46, 44.03], [-3.89, 4.1, 43.56], [-1.35, 0.56, 43.56], [-7.01, -0.84, 43.54], [-8.29, -3.62, 42.6], [-5.7, 1.97, 42.6], [-10.04, -1.21, 42.59], [-3.96, -0.44, 42.59], [-2.62, 2.33, 41.65], [-5.71, -2.62, 41.62], [-8.29, 0.96, 41.62], [-11.08, 1.02, 41.18], [-7.45, 3.64, 41.18], [-4.89, 5.48, 41.04], [-4.25, -1.44, 40.94], [-9.75, -0.22, 40.94], [-7.42, -3.37, 40.89], [-6.57, 1.71, 40.89], [-5.85, 0.02, 40.67], [-8.14, -1.68, 40.68], [-2.88, 0.01, 40.21], [-11.12, -1.66, 40.21], [-9.09, -4.45, 40.18], [-4.91, 2.79, 40.18], [-4.46, -1.65, 39.01], [-9.54, -0.01, 39.01], [-7.0, -3.52, 38.98], [-7.0, 1.87, 38.98], [-12.49, -0.01, 38.5], [-6.05, 4.67, 38.5], [-2.89, -0.41, 38.3], [-11.11, -1.24, 38.3], [-8.8, -4.35, 38.25], [-5.2, 2.69, 38.25], [-7.0, -0.83, 38.15], [-4.41, 1.04, 38.0], [-9.59, -2.7, 38.01], [-1.63, 0.96, 37.56], [-3.61, 3.7, 37.57], [-9.27, 2.33, 37.54], [-10.57, -0.46, 36.61], [-3.43, -1.19, 36.6], [-7.77, -4.37, 36.6], [-6.23, 2.71, 36.59], [-4.86, 5.5, 35.67], [-8.01, 0.56, 35.6], [-5.99, -2.2, 35.64], [-8.76, -2.06, 35.19], [-5.23, 0.45, 35.15], [-2.7, 2.24, 35.2], [-6.64, 1.7, 34.97], [-7.39, -3.32, 34.99], [-9.83, -0.32, 34.83], [-4.21, -1.34, 34.87], [-8.11, 3.2, 34.72], [-10.48, 1.45, 34.69], [-5.06, 3.19, 34.26], [-8.96, -4.77, 34.27], [-11.28, -1.37, 34.12], [-2.68, -0.35, 34.18], [-6.75, 1.58, 33.02], [-7.27, -3.15, 33.05], [-9.29, -0.31, 32.88], [-4.67, -1.36, 32.92], [-9.8, -2.91, 32.0], [-4.12, 1.36, 32.31], [-5.14, 2.89, 32.43], [-8.73, -4.59, 32.43], [-10.86, -1.33, 32.01], [-3.0, -0.51, 32.08], [-9.3, 2.31, 32.35], [-6.71, 4.11, 31.94], [-11.88, 0.61, 32.02], [-3.83, 4.16, 31.92], [-1.45, 0.62, 32.0], [-6.91, -0.79, 31.82], [-10.45, -0.81, 30.24], [-3.84, -0.55, 30.35]], "largest_force_eV_per_A": 0.046}, "notes_on_the_results": {"warnings": ["BaNb₂O₆'s bare levels, and so the dipole, are those of its partly filled plane, and may be far from a real surface's. So may the line-up, where the crystals hardly bond.", "In r²SCAN's narrower gaps the two crystals' bands overlap, so charge that passes between them may make the offsets too small."]}, "run_times": ["structure search with the learned potential PET-MAD and D3 (204 atoms): 614 s on 16 vCPUs (AMD EPYC).", "r²SCAN+rVV10 potentials and edges of a bulk crystal in our DFT code, 2 runs (12 to 36 atoms): 14 s each on 16 vCPUs (AMD EPYC).", "HSE06 band edges of a bulk crystal in our DFT code (12 atoms): 31 s on 16 vCPUs (AMD EPYC).", "HSE06 band edges of a bulk crystal in our DFT code (36 atoms): 18 s on 60 vCPUs (AMD EPYC).", "r²SCAN+rVV10 relaxation of a slab in our DFT code, 3 runs (96 to 204 atoms): 98 to 1,076 s each on 16 vCPUs (Intel Xeon).", "r²SCAN+rVV10 single point of a slab in our DFT code, 3 runs (96 to 204 atoms): 61 to 982 s each on 16 vCPUs (AMD EPYC, Intel Xeon)."]}